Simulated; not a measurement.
{"reaction": "ReCl5 + AlH3 → ReHCl4 + AlH2Cl", "what": "Exchange of ligands in the gas: Cl on Re changes places with H on the Al of AlH3.", "about": "One reaction of two uncharged molecules in the gas. The first is a precursor for atomic layer or chemical vapour deposition, a fragment of one or the product of its earlier exchanges, and the other a co-reactant, etchant, by-product or radical that it may meet. Such reactions run where doses overlap, and are only analogues of those on a surface. The reaction was listed by rule, so the same pair may react faster in another way, and its molecules may never have been made. Each is taken as a monomer, though some, such as BH3 and many of Al's, dimerise. Formulas show which atoms are joined, and no multiple bonds.", "method": {"program": "PySCF 2.15.1, in Gaussian basis sets with density fitting. Elements beyond Kr have scalar-relativistic core potentials, and lighter ones no relativity.", "search": "The learned potential OrbMol-v2 searched each molecule's shapes, conformers and spins. It sought the path from random guesses with the bonds half made, and by drawing the free molecules together, and followed each saddle down on both sides. Isomers of one complex are taken to interconvert freely.", "structures": "The lowest few forms of each molecule and the lowest path's saddles were relaxed in ωB97X-D3(BJ), in def2-TZVP with def2-SVP on C and H. So were that path's intermediates, and the reactants' complex and the deepest one where the potential binds them by over 34 kJ/mol, in one whole spin. That functional also gave the harmonic vibrations (by finite differences), the dipoles, the Mayer bond orders and the Hirshfeld charges, whose free atoms are spherical, spin-restricted Hartree–Fock ones. A structure that is marked as repeated is ωB97X-V's instead, as are its vibrations.", "energies": "Single points on those structures in def2-TZVPD, with no counterpoise correction. ωB97M-V is the main method, and each molecule has the spin that is lowest in it. Open shells are unrestricted, and so is a singlet saddle, pair's complex or molecule with a partly filled d shell, where ωB97X-D3(BJ) finds that lower. Those states were tested for stability only in that functional, from which the others start. The d⁰ molecules of Cr, Ru and Os were tested too, unless a doubt says otherwise, but are taken as open shells only where all four functionals prefer that by 8 kJ/mol or more, since exact exchange favours it. Other singlet molecules are restricted and untested. r²SCAN has no exact exchange, and usually puts barriers too low. Spin–orbit coupling is left out, but for the levels of free O, OH and halogen atoms, which are from separate first-order PBE0 runs in our DFT code.", "CCSD(T)": "On restricted Hartree–Fock orbitals with a frozen core, in def2-TZVPP, plus MP2's change on going to def2-QZVPP. It isn't extrapolated to a complete basis. Transition metals' outer s and p shells, and the d shells of Ga to Br and In to I, are correlated in these valence bases with no counterpoise correction, which overbinds their saddles and complexes (by up to 26 kJ/mol, or 39%, in a few tests in MP2).", "thermal_terms": "Ideal gases at 1 bar, of rigid rotors with unscaled harmonic vibrations, each in one conformer. The entropy of modes under about 100 cm⁻¹ is damped by Grimme's formula. All the methods share these terms.", "rates": "Transition-state theory from the free reactants over each saddle, with Eckart's tunnelling. That is in series with their meeting, as hard spheres 5 Å across, and with the products' parting, by detailed balance with such a meeting (or for a single product, with its falling apart at kT/h). They're forward rates, in the limit of high pressure, with any complex in a steady state. An error of 10 kJ/mol changes one eightfold at 300 °C. The shared entropies' error can be tenfold too, and isn't in the spread."}, "known_errors": ["Against measurements on small molecules, ωB97M-V missed three of our five marks. Its reaction enthalpies are off by 7 kJ/mol on average (8%) in 27 cases with no transition metal, which passed, and by 20 (24%) in 14 with one, which missed. Its 16 rates of abstraction are off threefold on average, which passed. Its 12 other rates are off twentyfold, and their changes between like cases by 106%, which missed. The worst are its only two of transition metals: Ti(NMe2)4 with NH3 is ten million times too slow, for no known reason, and Fe(CO)4 with H2, which changes spin, 20,000 times too fast. Its 20 activation energies are off by 7 kJ/mol (42%), which missed. In that order CCSD(T), which lacks that Ti case, is off by 6%, 16%, elevenfold, eightfold and 21%. Four more cases have no calculated rate. Nearly all the rates are of silanes and germanes, and none is of Mo, W, Ru, Rh or Ir, nor of an exchange between centres, a silylation, an addition to an oxo or a transfer of O.", "In 47 random cases with a rate, most of them small, a separate search from other random starts gave one over ten times higher in 1 (2%), by 300,000 times, and over ten times lower in 2.", "DFT refines only the potential's lowest saddle for a stage, unless that fails. "], "molecules": {"ReCl5": {"spin": "triplet", "other_spins_over_it_kJ_mol": {"singlet, as one determinant that mixes spins (⟨S²⟩ is 1.00 in ωB97M-V), so the pure spin's gap can be twice this": {"ωB97M-V": 32.3, "PW6B95-D3(BJ)": 27.5, "PBE0-D3(BJ)": 29.9, "r²SCAN-D4": 32.7}}, "reacting_bonds": ["Re–Cl 2.29 Å, order 1.04"], "charges_e": ["Re +0.46"], "dipole_D": 0.01, "symmetry_number": 6}, "AlH3": {"spin": "singlet", "reacting_bonds": ["Al–H 1.59 Å, order 0.95"], "charges_e": ["Al +0.49"], "dipole_D": 0.0, "symmetry_number": 6}, "ReHCl4": {"spin": "triplet", "other_spins_over_it_kJ_mol": {"singlet, as one determinant that mixes spins (⟨S²⟩ is 1.00 in ωB97M-V), so the pure spin's gap can be twice this": {"ωB97M-V": 31.5, "PW6B95-D3(BJ)": 27.7, "PBE0-D3(BJ)": 29.8, "r²SCAN-D4": 33.3}}, "reacting_bonds": ["Re–H 1.63 Å, order 0.94"], "charges_e": ["Re +0.43"], "dipole_D": 0.05, "symmetry_number": 2}, "AlH2Cl": {"spin": "singlet", "reacting_bonds": ["Al–Cl 2.10 Å, order 1.18"], "charges_e": ["Al +0.52"], "dipole_D": 1.3, "symmetry_number": 2}}, "reaction_enthalpy_at_298_K_kJ_mol": {"ωB97M-V": -108.5, "PW6B95-D3(BJ)": -98.3, "PBE0-D3(BJ)": -100.0, "r²SCAN-D4": -97.5, "CCSD(T)": -104.0, "range": "11.0 kJ/mol, 11% of their mean size", "signs": "agree"}, "of_which_zero_point_kJ_mol": 6.4, "reaction_entropy_at_298_K_J_mol_K": 32.3, "ωB97M-V_reaction_free_energy_at_1_bar_kJ_mol": {"100 °C": -120.5, "200 °C": -123.6, "300 °C": -126.6, "400 °C": -129.5}, "paths": [{"whole_spin": "triplet", "tries": 64, "path": "The lowest found. A lower one may exist.", "stages": [{"repeated": "So it was repeated in ωB97X-V, which gave any structure and vibrations here.", "no_barrier": "On the potential the free reactants can fall together into the products' complex with no barrier. ωB97X-V single points at 20 places on that approach, from -2 to -219 kJ/mol over those molecules in their lowest spins (with the zero of the first run), show none over 4 kJ/mol, though one between two of them wouldn't show, and that functional and basis tend to bind more than ωB97M-V does."}], "lowest_complexes_found": [{"what": "the products' complex", "enthalpy_over_the_free_reactants_at_298_K_kJ_mol": {"ωB97M-V": -290.3, "PW6B95-D3(BJ)": -278.0, "PBE0-D3(BJ)": -281.5, "r²SCAN-D4": -274.1, "range": "16.2 kJ/mol, 6% of their mean size", "signs": "agree"}, "entropy_at_298_K_J_mol_K": -133.7, "parting": ["Re–Cl 4.14 Å, order 0.00", "Al–H 2.77 Å, order 0.00"], "forming": ["Re–H 1.63 Å, order 0.89", "Al–Cl 2.09 Å, order 1.20"], "other_bonds_between_the_two": ["Re–Al 2.87 Å, order 0.27", "Re–H 1.71 Å, order 0.62", "Cl–Al 2.21 Å, order 0.80"], "charge_on_the_first_reactants_atoms_e": -0.23, "spin_on_them": 1.99}, {"what": "an intermediate with both the old and the new bonds, off the path that was found", "enthalpy_over_the_free_reactants_at_298_K_kJ_mol": {"ωB97M-V": -153.2, "PW6B95-D3(BJ)": -156.0, "PBE0-D3(BJ)": -155.8, "r²SCAN-D4": -157.1, "range": "3.9 kJ/mol, 3% of their mean size", "signs": "agree"}, "entropy_at_298_K_J_mol_K": -144.0, "parting": ["Re–Cl 2.48 Å, order 0.51", "Al–H 1.79 Å, order 0.32"], "forming": ["Re–H 1.77 Å, order 0.56", "Al–Cl 2.25 Å, order 0.73"], "other_bonds_between_the_two": ["Re–Al 2.93 Å, order 0.22"], "charge_on_the_first_reactants_atoms_e": 0.01, "spin_on_them": 1.98}]}], "rates": {"no_saddle": "The methods enter only by the reaction's free energy, so their agreement says nothing of the rate's error.", "°C": [100, 200, 300, 400], "log10_rate_constant_cm3_per_molecule_and_s": {"hard spheres": [-9.4, -9.3, -9.3, -9.2]}, "ωB97M-V_log10_chance_per_collision": [0.0, 0.0, 0.0, 0.0], "ωB97M-V_limited_at_300_°C_by": "the reactants' meeting, so this is only a ceiling, and the need to line up can make the real rate far lower"}, "doubts": ["An open 5d shell has strong spin–orbit coupling, which is left out, and can move these energies by tens of kJ/mol.", "Some of these results are doubtful; see the notes after them."], "notes_on_the_results": {"doubts": ["At 100 °C and 1 bar a complex's free energy in ωB97M-V is 119 kJ/mol under both the free reactants' and the products'. So once collisions have cooled it the pair can be held there, and the products may come far more slowly than this rate, which counts only free reactants."]}, "run_times": ["search over shapes, conformers and spins, with the learned potential OrbMol-v2, 4 runs (4 to 6 atoms): 13 to 32 s each on 4 vCPUs (AMD EPYC, Intel Xeon).", "ωB97X-D3(BJ) relaxations and vibrations, and single points in four functionals, in PySCF, 2 runs (6 atoms): 3,505 to 4,459 s each on 16 vCPUs (AMD EPYC).", "ωB97X-D3(BJ) relaxations and vibrations, and single points in four functionals, in PySCF, 2 runs (4 atoms): 15 to 25 s each on 4 vCPUs (AMD EPYC).", "search for a reaction's path, with the learned potential OrbMol-v2 (10 atoms): 133 s on 16 vCPUs (Intel Xeon).", "ωB97X-D3(BJ) single points along a path, and a saddle search from its top, in PySCF (10 atoms): 9,756 s on 8 vCPUs (Intel Xeon).", "ωB97X-V single points along a path, in PySCF (10 atoms): 1,341 s on 32 vCPUs (Intel Xeon).", "ωB97X-D3(BJ) relaxation of a complex, its vibrations, and single points in four functionals, in PySCF, 2 runs (10 atoms): 2,201 to 3,845 s each on 8 vCPUs (Intel Xeon).", "CCSD(T) in a triple-zeta basis, and MP2 in that and a quadruple-zeta one, in PySCF, 2 runs (6 atoms): 1,602 to 4,475 s each on 16 vCPUs (AMD EPYC).", "CCSD(T) in a triple-zeta basis, and MP2 in that and a quadruple-zeta one, in PySCF, 2 runs (4 atoms): 7 to 17 s each on 4 vCPUs (AMD EPYC)."]}